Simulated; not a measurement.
{"formula": "TaNb6Bi", "space_group": "Pm-3", "property": "orbital make-up of the electronic states", "method": {"name": "r²SCAN, with Löwdin's projections of the states", "program": "our DFT code", "known_error": "In our tests on 61 crystals, our DFT code and VASP agreed within 0.05 eV on a centre and 1 point on a share nine times in ten, but another choice of orbitals often changes a share by 10 to 60% of itself, and typically moves a centre by 0.1 eV, or by 0.3 for an early metal's d and 0.7 for a metal's p."}, "notes": ["Our DFT code projects the states on free atoms' orbitals, made orthogonal by Löwdin's method, and our own script averages over energy, so counts and shares are approximate.", "A shell's centre is the mean energy of the middle 80% of its filled states, over all its element's atoms, and its marks are the means around their 10% and 90% points. Its count includes its share of the bonds, so a formally empty shell has one too.", "Energies are from the Fermi level, and states are counted down to −17 eV. A shell may have gaps between its marks, so its centre is a mean and needn't be a level. Weight in a distant band can pull a mark far out, and the centre too.", "Densities of states are of both spins, and are converged to about 5%, except beside narrow peaks and in dips. Those at the Fermi level are averaged over about 0.1 eV, so beside a steep edge they take in its tail.", "The rest of the states lies in shells that aren't named, such as most elements' outer s, or in no orbital, as between the atoms. Most metals' empty p shells aren't projected on, so their neighbours' counts and shares take in part of that weight.", "These states are calculated without spin–orbit coupling, which would split Bi 6p and Ta 5d."], "values": {"filled_shells": {"Ta 5d": {"electrons_per_atom": 3.8, "centre_eV": -1.99, "lower_mark_eV": -3.3, "upper_mark_eV": -0.6}, "Nb 4d": {"electrons_per_atom": 4.3, "centre_eV": -1.94, "lower_mark_eV": -4.0, "upper_mark_eV": -0.5}, "Bi 6s": {"electrons_per_atom": 1.5, "centre_eV": -12.33, "lower_mark_eV": -12.5, "upper_mark_eV": -9.6}, "Bi 6p": {"electrons_per_atom": 3.3, "centre_eV": -4.26, "lower_mark_eV": -5.5, "upper_mark_eV": -1.9}}, "states_at_the_fermi_level_per_eV_per_atom": 0.48, "mean_states_per_eV_per_atom_in_ranges_from_the_fermi_level": {"−1.5 to 0 eV": 1.09, "−0.3 to 0 eV": 0.65, "0 to 0.3 eV": 0.71, "0 to 1.5 eV": 0.69}, "shares_at_the_fermi_level_percent": {"Nb 4d": 74, "Ta 5d": 15, "Bi 6p": 1, "the rest": 10}, "states_at_the_fermi_level_per_eV_per_atom_of_its_element": {"Ta 5d": 0.58, "Nb 4d": 0.47, "Bi 6s": 0.008, "Bi 6p": 0.03}}, "structure": {"cell": {"a": 5.321}, "sites": [["Ta", "1a", 0, 0, 0], ["Nb", "6f", 0.2396, 0, 0.5], ["Bi", "1b", 0.5, 0.5, 0.5]], "relaxed_in": "r²SCAN", "starting_structure": "a guess, made by putting other elements into another crystal's structure, and relaxing or resizing it with learned potentials"}, "ground_state": {"method": "r²SCAN", "program": "our DFT code", "energy_above_hull_meV_per_atom": 0, "magnetic_order": "none"}, "notes_on_the_results": {"notes": ["Within 1.5 eV of the Fermi level the density of states, per eV and atom and averaged over about 0.1 eV, is highest (1.59) at −1.15 eV. It stays above half of that from −2.78 to −0.43 eV, which reaches beyond those 1.5 eV. Within 1.5 eV of the Fermi level it is lowest (0.46) at −0.05 eV."]}, "run_times": {"this_property": ["Our DFT code, r²SCAN single point with density of states (8 atoms, 7×7×7 k-mesh, 13×13×13 k-mesh for the density of states): 28 s on 4 vCPUs (AMD EPYC)."]}}